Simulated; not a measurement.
{"series": "Wet etching by water, helped by NH₃, with 3 further water molecules: Si–H, with SiH₃ or GeH₃ on the centre", "what_changes": "the number of GeH₃ groups on the centre", "about": "These values are gathered from the members' own records, and the series may have further members that aren't given here. A pair of members is compared in the methods that have both. The methods disagree on it if two put it in opposite orders, each by more than any stated margin, and it's otherwise too close to tell if one is within that margin. Signs are counted likewise. A percentage is null where the mean size is within the margin. Agreement between methods doesn't show that they're right.", "quantities": [{"quantity": "the free-energy barrier at 25 °C, in kJ/mol, as the largest rise from the separate reactants, their complex or an intermediate", "methods_and_checks": ["Each cluster is a free molecule, whose name gives the bond that breaks after a dash, or as atoms 1 and 2 of its SMILES, and one step's rate isn't a film's etch rate. The functionals' values are def2-TZVPD single points by PySCF 2.15.1, in SMD water unless another continuum is named, on B3LYP-D4's structures, which a learned potential proposed, and with B3LYP-D4's vibrations. Any CCSD(T) is Psi4 1.11's DLPNO, with MP2's correction to the basis limit and ωB97M-V's solvation. The separate reactants are the cluster alone, and the etchant with its waters, each at 1 mol/L but for water, which is pure. Every method's barrier is along the path whose top is the lowest found by ωB97M-V, though it may start from a minimum beside that path, and every method's highest free energy is on that same path, which needn't be the lowest by the other methods. These calculations missed their check against measurements. ωB97M-V's barriers are 13 kJ/mol (17%) off on average for molecules in water, and order 49 of 53 clearly different pairs rightly, but its differences are about as far off as the measured ones are large. Against films' etch rates it's 27 kJ/mol (30%) off for Si, Ge and their compounds, and 44 (54%) too low for metals' oxides. It orders only 24 of 35 clear pairs of films rightly, and wrongly makes nitride faster than silica in dilute HF, and Ge slower than Si in H₂O₂.", "Water's own path also runs in such a bath, so a barrier above water's doesn't mean that this etchant slows the step."], "members": [{"member": "Si(SiH₃)₃–H", "note": "Associative.", "ωB97M-V": 108.9, "PBE0-D3(BJ)": 95.5, "r²SCAN-D4": 88.4, "LC-ωPBE-D3(BJ)": 105.1, "ωB97M-V in C-PCM": 114.7}, {"member": "Si(GeH₃)₃–H", "note": "Associative.", "ωB97M-V": 108.3, "PBE0-D3(BJ)": 98.5, "r²SCAN-D4": 89.7, "LC-ωPBE-D3(BJ)": 105.9, "ωB97M-V in C-PCM": 108.3}], "agreement": {"margin": 4.0, "all methods": {"on_each_member's_sign": {"agree": 2, "disagree": 0}, "on_each_pair's_order": {"agree": 0, "disagree": 0, "too_close_to_tell": 1}}, "PBE0-D3(BJ) against ωB97M-V": {"on_each_member's_sign": {"agree": 2, "disagree": 0}, "on_each_pair's_order": {"agree": 0, "disagree": 0, "too_close_to_tell": 1}, "mean_difference": -11.6, "mean_absolute_difference_as_percent_of_the_mean_size": 10.7, "mean_absolute_difference_in_changes_between_members_as_percent_of_their_mean_size": null}, "r²SCAN-D4 against ωB97M-V": {"on_each_member's_sign": {"agree": 2, "disagree": 0}, "on_each_pair's_order": {"agree": 0, "disagree": 0, "too_close_to_tell": 1}, "mean_difference": -19.5, "mean_absolute_difference_as_percent_of_the_mean_size": 18.0, "mean_absolute_difference_in_changes_between_members_as_percent_of_their_mean_size": null}, "LC-ωPBE-D3(BJ) against ωB97M-V": {"on_each_member's_sign": {"agree": 2, "disagree": 0}, "on_each_pair's_order": {"agree": 0, "disagree": 0, "too_close_to_tell": 1}, "mean_difference": -3.1, "mean_absolute_difference_as_percent_of_the_mean_size": 2.9, "mean_absolute_difference_in_changes_between_members_as_percent_of_their_mean_size": null}, "ωB97M-V in C-PCM against ωB97M-V": {"on_each_member's_sign": {"agree": 2, "disagree": 0}, "on_each_pair's_order": {"agree": 0, "disagree": 0, "too_close_to_tell": 1}, "mean_difference": 2.9, "mean_absolute_difference_as_percent_of_the_mean_size": 2.7, "mean_absolute_difference_in_changes_between_members_as_percent_of_their_mean_size": null}}}, {"quantity": "the path's highest free energy above the separate reactants at 25 °C, in kJ/mol", "methods_and_checks": ["Each cluster is a free molecule, whose name gives the bond that breaks after a dash, or as atoms 1 and 2 of its SMILES, and one step's rate isn't a film's etch rate. The functionals' values are def2-TZVPD single points by PySCF 2.15.1, in SMD water unless another continuum is named, on B3LYP-D4's structures, which a learned potential proposed, and with B3LYP-D4's vibrations. Any CCSD(T) is Psi4 1.11's DLPNO, with MP2's correction to the basis limit and ωB97M-V's solvation. The separate reactants are the cluster alone, and the etchant with its waters, each at 1 mol/L but for water, which is pure. Every method's barrier is along the path whose top is the lowest found by ωB97M-V, though it may start from a minimum beside that path, and every method's highest free energy is on that same path, which needn't be the lowest by the other methods. These calculations missed their check against measurements. ωB97M-V's barriers are 13 kJ/mol (17%) off on average for molecules in water, and order 49 of 53 clearly different pairs rightly, but its differences are about as far off as the measured ones are large. Against films' etch rates it's 27 kJ/mol (30%) off for Si, Ge and their compounds, and 44 (54%) too low for metals' oxides. It orders only 24 of 35 clear pairs of films rightly, and wrongly makes nitride faster than silica in dilute HF, and Ge slower than Si in H₂O₂.", "Water's own path also runs in such a bath, so a barrier above water's doesn't mean that this etchant slows the step."], "members": [{"member": "Si(SiH₃)₃–H", "ωB97M-V": 108.9, "PBE0-D3(BJ)": 95.5, "r²SCAN-D4": 88.4, "LC-ωPBE-D3(BJ)": 105.1, "ωB97M-V in C-PCM": 114.7}, {"member": "Si(GeH₃)₃–H", "ωB97M-V": 108.3, "PBE0-D3(BJ)": 98.5, "r²SCAN-D4": 89.7, "LC-ωPBE-D3(BJ)": 105.9, "ωB97M-V in C-PCM": 108.3}], "agreement": {"margin": 4.0, "all methods": {"on_each_member's_sign": {"agree": 2, "disagree": 0}, "on_each_pair's_order": {"agree": 0, "disagree": 0, "too_close_to_tell": 1}}, "PBE0-D3(BJ) against ωB97M-V": {"on_each_member's_sign": {"agree": 2, "disagree": 0}, "on_each_pair's_order": {"agree": 0, "disagree": 0, "too_close_to_tell": 1}, "mean_difference": -11.6, "mean_absolute_difference_as_percent_of_the_mean_size": 10.7, "mean_absolute_difference_in_changes_between_members_as_percent_of_their_mean_size": null}, "r²SCAN-D4 against ωB97M-V": {"on_each_member's_sign": {"agree": 2, "disagree": 0}, "on_each_pair's_order": {"agree": 0, "disagree": 0, "too_close_to_tell": 1}, "mean_difference": -19.5, "mean_absolute_difference_as_percent_of_the_mean_size": 18.0, "mean_absolute_difference_in_changes_between_members_as_percent_of_their_mean_size": null}, "LC-ωPBE-D3(BJ) against ωB97M-V": {"on_each_member's_sign": {"agree": 2, "disagree": 0}, "on_each_pair's_order": {"agree": 0, "disagree": 0, "too_close_to_tell": 1}, "mean_difference": -3.1, "mean_absolute_difference_as_percent_of_the_mean_size": 2.9, "mean_absolute_difference_in_changes_between_members_as_percent_of_their_mean_size": null}, "ωB97M-V in C-PCM against ωB97M-V": {"on_each_member's_sign": {"agree": 2, "disagree": 0}, "on_each_pair's_order": {"agree": 0, "disagree": 0, "too_close_to_tell": 1}, "mean_difference": 2.9, "mean_absolute_difference_as_percent_of_the_mean_size": 2.7, "mean_absolute_difference_in_changes_between_members_as_percent_of_their_mean_size": null}}}]}